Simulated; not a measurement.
{"series": "Wet etching by F⁻, with 3 further water molecules: Si–H, with SiH₃ or OSiH₃ on the centre", "what_changes": "the number of OSiH₃ groups on the centre", "about": "These values are gathered from the members' own records, and the series may have further members that aren't given here. A pair of members is compared in the methods that have both. The methods disagree on it if two put it in opposite orders, each by more than any stated margin, and it's otherwise too close to tell if one is within that margin. Signs are counted likewise. A percentage is null where the mean size is within the margin. Agreement between methods doesn't show that they're right.", "quantities": [{"quantity": "the free-energy barrier at 25 °C, in kJ/mol, as the largest rise from the separate reactants, their complex or an intermediate", "methods_and_checks": ["Each cluster is a free molecule, whose name gives the bond that breaks after a dash, or as atoms 1 and 2 of its SMILES, and one step's rate isn't a film's etch rate. The functionals' values are def2-TZVPD single points by PySCF 2.15.1, in SMD water unless another continuum is named, on B3LYP-D4's structures, which a learned potential proposed, and with B3LYP-D4's vibrations. Any CCSD(T) is Psi4 1.11's DLPNO, with MP2's correction to the basis limit and ωB97M-V's solvation. The separate reactants are the cluster alone, and the etchant with its waters, each at 1 mol/L but for water, which is pure. Every method's barrier is along the path whose top is the lowest found by ωB97M-V, though it may start from a minimum beside that path, and every method's highest free energy is on that same path, which needn't be the lowest by the other methods. These calculations missed their check against measurements. ωB97M-V's barriers are 13 kJ/mol (17%) off on average for molecules in water, and order 49 of 53 clearly different pairs rightly, but its differences are about as far off as the measured ones are large. Against films' etch rates it's 27 kJ/mol (30%) off for Si, Ge and their compounds, and 44 (54%) too low for metals' oxides. It orders only 24 of 35 clear pairs of films rightly, and wrongly makes nitride faster than silica in dilute HF, and Ge slower than Si in H₂O₂."], "members": [{"member": "Si(SiH₃)₃–H", "note": "Direct.", "ωB97M-V": 129.8, "PBE0-D3(BJ)": 132.6, "r²SCAN-D4": 122.6, "LC-ωPBE-D3(BJ)": 137.1, "CCSD(T)": 140.4, "ωB97M-V in C-PCM": 141.3}, {"member": "Si(OSiH₃)(SiH₃)₂–H", "note": "Associative.", "ωB97M-V": 88.5, "PBE0-D3(BJ)": 81.6, "r²SCAN-D4": 70.0, "LC-ωPBE-D3(BJ)": 93.5, "CCSD(T)": 99.5, "ωB97M-V in C-PCM": 89.1}, {"member": "Si(OSiH₃)₂(SiH₃)–H", "note": "Associative.", "ωB97M-V": 71.4, "PBE0-D3(BJ)": 65.1, "r²SCAN-D4": 52.4, "LC-ωPBE-D3(BJ)": 77.0, "CCSD(T)": 83.2, "ωB97M-V in C-PCM": 73.3}, {"member": "Si(OSiH₃)₃–H", "note": "Associative.", "ωB97M-V": 78.9, "PBE0-D3(BJ)": 75.5, "r²SCAN-D4": 63.8, "LC-ωPBE-D3(BJ)": 85.4, "CCSD(T)": 91.6, "ωB97M-V in C-PCM": 77.6}], "agreement": {"margin": 4.0, "all methods": {"on_each_member's_sign": {"agree": 4, "disagree": 0}, "on_each_pair's_order": {"agree": 6, "disagree": 0}}, "PBE0-D3(BJ) against ωB97M-V": {"on_each_member's_sign": {"agree": 4, "disagree": 0}, "on_each_pair's_order": {"agree": 6, "disagree": 0}, "mean_difference": -3.45, "mean_absolute_difference_as_percent_of_the_mean_size": 5.3, "mean_absolute_difference_in_changes_between_members_as_percent_of_their_mean_size": 17.3}, "r²SCAN-D4 against ωB97M-V": {"on_each_member's_sign": {"agree": 4, "disagree": 0}, "on_each_pair's_order": {"agree": 6, "disagree": 0}, "mean_difference": -15.0, "mean_absolute_difference_as_percent_of_the_mean_size": 16.2, "mean_absolute_difference_in_changes_between_members_as_percent_of_their_mean_size": 21.0}, "LC-ωPBE-D3(BJ) against ωB97M-V": {"on_each_member's_sign": {"agree": 4, "disagree": 0}, "on_each_pair's_order": {"agree": 6, "disagree": 0}, "mean_difference": 6.1, "mean_absolute_difference_as_percent_of_the_mean_size": 6.6, "mean_absolute_difference_in_changes_between_members_as_percent_of_their_mean_size": 4.2}, "CCSD(T) against ωB97M-V": {"on_each_member's_sign": {"agree": 4, "disagree": 0}, "on_each_pair's_order": {"agree": 6, "disagree": 0}, "mean_difference": 11.5, "mean_absolute_difference_as_percent_of_the_mean_size": 12.5, "mean_absolute_difference_in_changes_between_members_as_percent_of_their_mean_size": 3.8}, "ωB97M-V in C-PCM against ωB97M-V": {"on_each_member's_sign": {"agree": 4, "disagree": 0}, "on_each_pair's_order": {"agree": 6, "disagree": 0}, "mean_difference": 3.17, "mean_absolute_difference_as_percent_of_the_mean_size": 4.2, "mean_absolute_difference_in_changes_between_members_as_percent_of_their_mean_size": 21.5}}}, {"quantity": "the path's highest free energy above the separate reactants at 25 °C, in kJ/mol", "methods_and_checks": ["Each cluster is a free molecule, whose name gives the bond that breaks after a dash, or as atoms 1 and 2 of its SMILES, and one step's rate isn't a film's etch rate. The functionals' values are def2-TZVPD single points by PySCF 2.15.1, in SMD water unless another continuum is named, on B3LYP-D4's structures, which a learned potential proposed, and with B3LYP-D4's vibrations. Any CCSD(T) is Psi4 1.11's DLPNO, with MP2's correction to the basis limit and ωB97M-V's solvation. The separate reactants are the cluster alone, and the etchant with its waters, each at 1 mol/L but for water, which is pure. Every method's barrier is along the path whose top is the lowest found by ωB97M-V, though it may start from a minimum beside that path, and every method's highest free energy is on that same path, which needn't be the lowest by the other methods. These calculations missed their check against measurements. ωB97M-V's barriers are 13 kJ/mol (17%) off on average for molecules in water, and order 49 of 53 clearly different pairs rightly, but its differences are about as far off as the measured ones are large. Against films' etch rates it's 27 kJ/mol (30%) off for Si, Ge and their compounds, and 44 (54%) too low for metals' oxides. It orders only 24 of 35 clear pairs of films rightly, and wrongly makes nitride faster than silica in dilute HF, and Ge slower than Si in H₂O₂."], "members": [{"member": "Si(SiH₃)₃–H", "ωB97M-V": 129.8, "PBE0-D3(BJ)": 132.6, "r²SCAN-D4": 122.6, "LC-ωPBE-D3(BJ)": 137.1, "CCSD(T)": 140.4, "ωB97M-V in C-PCM": 141.3}, {"member": "Si(OSiH₃)(SiH₃)₂–H", "ωB97M-V": 88.5, "PBE0-D3(BJ)": 81.6, "r²SCAN-D4": 70.0, "LC-ωPBE-D3(BJ)": 93.5, "CCSD(T)": 99.5, "ωB97M-V in C-PCM": 89.1}, {"member": "Si(OSiH₃)₂(SiH₃)–H", "ωB97M-V": 71.4, "PBE0-D3(BJ)": 65.1, "r²SCAN-D4": 52.4, "LC-ωPBE-D3(BJ)": 77.0, "CCSD(T)": 83.2, "ωB97M-V in C-PCM": 73.3}, {"member": "Si(OSiH₃)₃–H", "ωB97M-V": 78.9, "PBE0-D3(BJ)": 75.5, "r²SCAN-D4": 63.8, "LC-ωPBE-D3(BJ)": 85.4, "CCSD(T)": 91.6, "ωB97M-V in C-PCM": 77.6}], "agreement": {"margin": 4.0, "all methods": {"on_each_member's_sign": {"agree": 4, "disagree": 0}, "on_each_pair's_order": {"agree": 6, "disagree": 0}}, "PBE0-D3(BJ) against ωB97M-V": {"on_each_member's_sign": {"agree": 4, "disagree": 0}, "on_each_pair's_order": {"agree": 6, "disagree": 0}, "mean_difference": -3.45, "mean_absolute_difference_as_percent_of_the_mean_size": 5.3, "mean_absolute_difference_in_changes_between_members_as_percent_of_their_mean_size": 17.3}, "r²SCAN-D4 against ωB97M-V": {"on_each_member's_sign": {"agree": 4, "disagree": 0}, "on_each_pair's_order": {"agree": 6, "disagree": 0}, "mean_difference": -15.0, "mean_absolute_difference_as_percent_of_the_mean_size": 16.2, "mean_absolute_difference_in_changes_between_members_as_percent_of_their_mean_size": 21.0}, "LC-ωPBE-D3(BJ) against ωB97M-V": {"on_each_member's_sign": {"agree": 4, "disagree": 0}, "on_each_pair's_order": {"agree": 6, "disagree": 0}, "mean_difference": 6.1, "mean_absolute_difference_as_percent_of_the_mean_size": 6.6, "mean_absolute_difference_in_changes_between_members_as_percent_of_their_mean_size": 4.2}, "CCSD(T) against ωB97M-V": {"on_each_member's_sign": {"agree": 4, "disagree": 0}, "on_each_pair's_order": {"agree": 6, "disagree": 0}, "mean_difference": 11.5, "mean_absolute_difference_as_percent_of_the_mean_size": 12.5, "mean_absolute_difference_in_changes_between_members_as_percent_of_their_mean_size": 3.8}, "ωB97M-V in C-PCM against ωB97M-V": {"on_each_member's_sign": {"agree": 4, "disagree": 0}, "on_each_pair's_order": {"agree": 6, "disagree": 0}, "mean_difference": 3.17, "mean_absolute_difference_as_percent_of_the_mean_size": 4.2, "mean_absolute_difference_in_changes_between_members_as_percent_of_their_mean_size": 21.5}}}]}